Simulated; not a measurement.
{"material": "I4₁/amd TiO₂(112) on I4/mmm BaO₂(001)", "family": "junctions of semiconductors and insulators", "design": {"substrate": "BaO2", "film": "TiO2 I4_1/amd", "fit": 1}, "method": "One abrupt interface between two stoichiometric slabs in vacuum, at 0 K, with the film strained to the substrate. Indices are on the axes of each space group's standard setting. Each crystal was relaxed beforehand in r²SCAN+rVV10 in VASP. The learned potential PET-MAD ranked its faces and endings, and with D3 chose the arrangement, and but for magnetic metals and some other magnets set the film's thinning and inner displacements and each slab's far face, which DFT holds as they are. r²SCAN+rVV10 in our DFT code (PAW, 480 eV, dipole correction) relaxed up to 6 Å on each side of the interface, and the same atoms of each slab alone, for up to three pairs of endings. The values are those of the pair with the highest work of separation less the cost of its two cuts, which is the potential's less what the bare slabs gain in DFT. Band edges are those of the unstrained bulk crystals in HSE06, plus any spin–orbit shift from r²SCAN in VASP, lined up by the atoms' potentials in each slab's middle, and followed to the interface along any field there.", "check_against_measurements": {"summary": "The valence offsets were compared with published measurements on 103 pairs, whatever face was measured, and the conduction offsets on 40, many of them derived from measured gaps. They were 0.91 and 0.93 eV off (root mean square). Half of the valence offsets were within 0.38 eV, but 19 missed by over 1 eV, and the worst by 3.9 eV. Sorted afterwards, those with a face that is said to be made neutral by a partly filled plane, or with a warning of a field, did no better than predicting no change, and those with a gap of over 6 eV were about 1.2 eV off. The work and the dipole are unchecked. About a fifth of the library was added after this comparison: most of its magnets, ordered alloys and semimetals, every crystal of over 24 atoms, and those with Pr, Nd or a noble gas.", "properties": {"valence offset": {"bar": "missed, with a mean error in a change of 0.92 eV, against a bar of 0.35 and 1.76 for predicting no change", "least_change_taken_as_resolved": "0.95 eV"}, "conduction offset": {"bar": "missed, with a mean error in a change of 0.70 eV, against a bar of 0.35 and 1.42 for predicting no change", "least_change_taken_as_resolved": "0.95 eV"}}}, "known_limit": "Our DFT code often warns that a k-mesh, which is shifted off Γ, lacks the crystal's symmetry. For 107 bulk crystals with that warning, the HSE06 gaps were within 0.1 eV of VASP's. Its effect on the slabs is untested.", "warnings": ["Nothing tests how far the two crystals would react in time, or whether this interface could be grown. Other faces, endings or oxygen contents can give very different values."], "caution": "Some of these results are doubtful; see the notes after them.", "substrate": {"formula": "BaO2", "space_group": "I4/mmm", "lattice_lengths_A": [3.79, 3.79, 6.813], "face": "(001)", "cells_in_the_ending": 1, "outer_planes_before_relaxing": "O, Ba at 0.7 Å, O at 1.5 Å", "on_the_relaxed_bare_face": "each element's outermost atom lies at a depth of 0.0 Å for O and 0.8 Å for Ba", "hse06_gap_eV": 3.86, "r2scan_rvv10_gap_without_spin_orbit_coupling_eV": 2.68, "spin_orbit_coupling_included": true, "bare_ionisation_energy_eV": 5.54, "bare_electron_affinity_eV": 1.68}, "film": {"formula": "TiO2", "space_group": "I4_1/amd", "lattice_lengths_A": [3.785, 3.785, 9.516], "face": "(112)", "cells_in_the_ending": 1, "outer_planes_before_relaxing": "O₂, Ti₂ at 1.0 Å, O₂ at 1.9 Å, O₂ at 2.3 Å", "on_the_relaxed_bare_face": "each element's outermost atom lies at a depth of 0.0 Å for O and 1.0 Å for Ti", "note": "The lattice lengths are the unstrained crystal's, and the bare levels the strained film's.", "hse06_gap_eV": 3.59, "r2scan_rvv10_gap_without_spin_orbit_coupling_eV": 2.48, "spin_orbit_coupling_included": false, "bare_ionisation_energy_eV": 8.72, "bare_electron_affinity_eV": 5.13}, "fit": "1 cell of TiO₂(112) on 2 of BaO₂(001), with [11-1] along [110], in 28.7 Å² and 84 atoms; the film is strained by +0.1% and −1.8% in the plane and +0.9% along its normal", "values": {"valence_offset_eV": -2.42, "conduction_offset_eV": -2.69, "work_of_separation_J_per_m2": 0.61, "shortest_distance_across_A": 2.75, "interface_dipole_eV": 0.76, "alignment": "staggered (type II), with the lower conduction edge in TiO₂ and the higher valence edge in BaO₂"}, "standard_errors": {"valence_offset_eV": 0.2, "conduction_offset_eV": 0.2, "interface_dipole_eV": 0.2}, "definitions": {"valence_offset_eV": "The film's valence edge less the substrate's.", "conduction_offset_eV": "The film's conduction edge less the substrate's.", "work_of_separation_J_per_m2": "The energy to part the interface into two relaxed slabs, with the film still strained.", "shortest_distance_across_A": "The shortest distance between an atom of the substrate and one of the film.", "interface_dipole_eV": "How far joining raises the film's levels against the substrate's, from where a common vacuum level puts them.", "standard_errors": "Rough allowances for tied endings, a field in a slab, charge in r²SCAN's bands or a semimetal's gap on the k-mesh. They aren't statistical, and leave out the method's own error."}, "search": ["the learned potential PET-MAD, with D3's dispersion, relaxed 32 placings, and has a work of separation of 0.68 J/m² for this one", "BaO₂ ends, before relaxing and in one cell of its face, in O, Ba at 0.7 Å, O at 1.5 Å", "TiO₂ ends, before relaxing and in one cell of its face, in O₂, Ti₂ at 1.0 Å, O₂ at 1.9 Å, O₂ at 2.3 Å"], "other_endings": [], "bonding": "shortest distance across 2.75 Å (O–Ba, the film's atom first); contacts within 1.17 times their covalent radii and 0.7 Å of both atoms' shortest: O–Ba 7.0 per nm² at 2.75 Å", "structure": {"cell_A": [[3.79, 3.79, 0.0], [-3.79, 3.79, 0.0], [0.0, 0.0, 51.84]], "symbols": "O Ba O O Ba O O Ba O O Ba O O Ba O O Ba O O Ba O O Ba O O Ba O O Ba O O Ba O O Ba O O O Ti Ti O O O O Ti Ti O O O O Ti Ti O O O O Ti Ti O O O O Ti Ti O O O O Ti Ti O O O O Ti Ti O O O O Ti Ti O O", "substrate_atoms": 36, "positions_from_the_learned_potential_A": [[-0.0, 7.57, 6.55], [-1.9, 5.67, 7.31], [-0.01, 7.57, 8.04], [1.89, 1.9, 9.94], [-0.0, 7.57, 10.69], [1.9, 1.9, 11.42], [3.79, 3.79, 13.34], [1.9, 1.9, 14.08], [0.0, 0.0, 14.83], [1.9, 1.9, 16.75], [0.0, 0.0, 17.49], [1.9, 1.9, 18.24], [3.79, 3.79, 20.15], [1.89, 1.89, 20.94], [-3.78, 3.79, 21.63], [1.88, 1.94, 23.53], [0.01, 7.56, 24.33], [1.85, 1.92, 25.01], [-0.0, 3.78, 6.55], [1.89, 5.67, 7.31], [-0.01, 3.78, 8.04], [1.89, 5.69, 9.94], [-0.0, 3.78, 10.69], [-1.9, 1.9, 11.42], [-0.0, 3.79, 13.34], [-1.9, 1.9, 14.08], [0.0, 3.79, 14.83], [1.9, 5.69, 16.75], [0.0, 3.79, 17.49], [-1.9, 1.9, 18.24], [-0.0, 3.79, 20.15], [1.9, 5.68, 20.93], [-0.01, 3.8, 21.63], [-1.86, 1.88, 23.53], [-0.02, 3.8, 24.33], [1.92, 5.64, 25.02], [-1.17, 1.55, 45.29], [1.55, 2.62, 45.29], [-0.05, 2.54, 44.29], [2.54, 3.75, 44.3], [0.21, 1.12, 43.27], [1.12, 4.0, 43.27], [-0.3, 6.29, 43.05], [-1.29, 3.49, 43.05], [-2.92, 3.65, 42.0], [-0.14, 4.67, 42.0], [1.11, 5.85, 41.01], [-1.73, 4.9, 41.01], [0.6, 3.45, 40.65], [-0.34, 0.59, 40.64], [1.78, 4.66, 39.67], [0.87, 1.78, 39.67], [2.04, 3.02, 38.67], [-0.77, 2.05, 38.68], [-2.2, 4.41, 38.31], [0.62, 5.37, 38.3], [-1.03, 5.65, 37.31], [-1.94, 2.77, 37.31], [-0.77, 4.0, 36.32], [0.21, 6.82, 36.32], [-1.21, 1.6, 35.95], [1.6, 2.57, 35.94], [-0.04, 2.84, 34.96], [2.84, 3.75, 34.96], [0.22, 1.2, 33.96], [1.2, 4.01, 33.97], [-0.23, 6.37, 33.6], [-1.2, 3.55, 33.59], [-2.85, 3.82, 32.6], [0.03, 4.73, 32.61], [1.23, 5.94, 31.61], [-1.65, 5.03, 31.62], [0.68, 3.54, 31.22], [-0.25, 0.69, 31.22], [1.95, 4.73, 30.27], [0.94, 1.95, 30.28], [2.07, 3.11, 29.18], [-0.68, 2.07, 29.17], [-2.14, 4.48, 29.0], [0.69, 5.45, 28.99], [-0.73, 5.69, 27.98], [-1.9, 3.06, 27.98], [-0.72, 4.05, 27.0], [0.25, 6.87, 27.01]], "relaxed_positions_A": [[-0.0, 7.57, 6.55], [-1.9, 5.67, 7.31], [-0.01, 7.57, 8.04], [1.89, 1.9, 9.94], [-0.0, 7.57, 10.69], [1.9, 1.9, 11.42], [3.79, 3.79, 13.34], [1.9, 1.9, 14.08], [0.0, 0.0, 14.83], [1.9, 1.9, 16.75], [0.0, 0.0, 17.49], [1.9, 1.9, 18.24], [3.79, 3.79, 20.15], [1.89, 1.9, 20.91], [-3.78, 3.78, 21.63], [1.88, 1.95, 23.59], [0.02, 7.58, 24.31], [1.84, 1.92, 25.08], [-0.0, 3.78, 6.55], [1.89, 5.67, 7.31], [-0.01, 3.78, 8.04], [1.89, 5.69, 9.94], [-0.0, 3.78, 10.69], [-1.9, 1.9, 11.42], [0.0, 3.79, 13.34], [-1.9, 1.9, 14.08], [0.0, 3.79, 14.83], [1.9, 5.69, 16.75], [0.0, 3.79, 17.49], [-1.9, 1.9, 18.24], [0.0, 3.79, 20.15], [1.9, 5.68, 20.91], [-0.01, 3.8, 21.63], [-1.84, 1.88, 23.6], [-0.01, 3.81, 24.31], [1.92, 5.63, 25.08], [-1.2, 1.52, 45.23], [1.52, 2.59, 45.23], [-0.07, 2.52, 44.23], [2.52, 3.72, 44.23], [0.18, 1.1, 43.21], [1.09, 3.98, 43.21], [-0.32, 6.27, 42.99], [-1.31, 3.47, 42.99], [-2.94, 3.63, 41.94], [-0.17, 4.64, 41.94], [1.08, 5.83, 40.95], [-1.75, 4.88, 40.95], [0.57, 3.43, 40.58], [-0.36, 0.57, 40.58], [1.76, 4.64, 39.6], [0.85, 1.76, 39.61], [2.02, 3.0, 38.61], [-0.8, 2.03, 38.61], [-2.22, 4.38, 38.24], [0.6, 5.35, 38.23], [-1.05, 5.62, 37.25], [-1.96, 2.74, 37.25], [-0.79, 3.98, 36.25], [0.19, 6.8, 36.26], [-1.24, 1.58, 35.89], [1.58, 2.54, 35.88], [-0.07, 2.82, 34.9], [2.81, 3.73, 34.9], [0.2, 1.18, 33.9], [1.17, 3.99, 33.91], [-0.25, 6.35, 33.54], [-1.23, 3.53, 33.53], [-2.87, 3.8, 32.54], [0.01, 4.71, 32.54], [1.2, 5.93, 31.56], [-1.66, 5.0, 31.56], [0.68, 3.53, 31.18], [-0.27, 0.69, 31.18], [1.93, 4.74, 30.2], [0.94, 1.93, 30.2], [2.07, 3.1, 29.13], [-0.69, 2.07, 29.13], [-2.14, 4.47, 28.93], [0.68, 5.44, 28.93], [-0.74, 5.69, 27.89], [-1.89, 3.05, 27.89], [-0.69, 4.04, 26.97], [0.24, 6.9, 26.97]], "largest_force_eV_per_A": 0.051}, "notes_on_the_results": {"warnings": ["In r²SCAN's narrower gaps the two crystals' bands overlap, so charge that passes between them may make the offsets too small."]}, "run_times": ["structure search with the learned potential PET-MAD and D3 (84 atoms): 196 s on 16 vCPUs (AMD EPYC).", "r²SCAN+rVV10 potentials and edges of a bulk crystal in our DFT code, 2 runs (3 to 6 atoms): 4 to 7 s each on 16 vCPUs (Intel Xeon).", "HSE06 band edges of a bulk crystal in our DFT code, 2 runs (3 to 6 atoms): 8 s each on 16 vCPUs (AMD EPYC).", "r²SCAN+rVV10 relaxation of a slab in our DFT code, 3 runs (36 to 84 atoms): 27 to 188 s each on 16 vCPUs (AMD EPYC, Intel Xeon).", "r²SCAN+rVV10 single point of a slab in our DFT code, 3 runs (36 to 84 atoms): 11 to 52 s each on 16 vCPUs (AMD EPYC)."]}